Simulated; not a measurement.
{"film": "amorphous In–Zn oxide (In:Zn = 1:2)", "defect": "one added O", "series": "Added O atoms in amorphous In–Zn oxide (In:Zn = 1:2), from site to site", "method": "Plane-wave PAW DFT in our DFT code, at the one k-point (¼, ¼, ¼) and at the film's own fixed lattice. r²SCAN found the structures, with the middle of a smooth cutoff at 330 eV in the searches and then at 540 eV. HSE06, DD-PBE0 and HISS are single points at those structures, at 510 eV. DD-PBE0 has 1/ε∞ = 0.249 of exact exchange, by the film's calculated ε∞, and HISS is a double range-separated hybrid. An even number of electrons was relaxed without spin, and then tested for a lower magnetic state in r²SCAN, but in the hybrids only at a peroxide's saddles with a narrow gap. \"HSE06, relaxed\" is no single point, but has each structure converged again in HSE06. At each charge DFT relaxed starting structures about the site. Where a first round of those gave a form of the wanted sort, with an even number of electrons, a learned potential proposed more. The lowest form of that sort was taken, which needn't be the lowest in the cell. Where hops were searched, it then settled, step by step, into any lower minimum that it reaches with its charge kept, either over less than 0.2 eV or, if that minimum is no hop away, by a way no higher than its lowest hop. The film wasn't annealed about it. At −2 the added O is an oxide ion like the rest, and is taken to be the one that is left over when all O are matched to the perfect film's sites by the least movement. At 0 two O are bonded, as a peroxide. The first starts lay within about 3.5 Å of the chosen O, and were followed wherever they relaxed to. The charge −1, which has one hole within 4.2 Å of the added O, was searched from their forms. A single hole counts as trapped if two atoms have at least 0.45 of its spin in r²SCAN, by Hirshfeld's moments. r²SCAN tends to spread a hole, and to distort the film too little about it. It may find none where a hybrid would, and the hybrids' single points may bind one too weakly. That, or a missed form, would make the correlation energy U too low. So a hole was also relaxed in HSE06 directly, with the metals pushed back from one O near the defect, and the spin set there. It began from r²SCAN's lowest minimum, or from the form with no hole, and r²SCAN's starts may include its result. In \"HSE06, relaxed\", levels and comparisons between sites take the lower of the two forms, unless that hole went over 4.2 Å away. Where it's over 0.1 eV the lower, those comparisons leave out the other methods' values that involve this charge, as a film's means always do. They leave out those values in every method where HSE06's hole didn't stay at the defect, and r²SCAN's lies over 0.2 eV above one that spread or went elsewhere. A hop moves the defect by over 1.5 Å, or changes which anions are bonded to each other. It keeps its charge all the way, and in r²SCAN has a barrier back of at least 0.15 eV. Ways on which the charge leaves for a band weren't aimed at, and don't count. An oxide ion often moves by pushing on the next, so any O within 3 Å of it may make that move. But where the spare's own place moves no more than 1.5 Å, it's called a rearrangement, and isn't ranked among the ion's hops. A peroxide's paths were searched without spin, so a lower one on which its two holes part would be missed. A hop's barrier is r²SCAN's highest saddle over the start, with no zero-point energy or correction for images. Where it has several, those within 0.1 eV of that one were tested too, and some lower ones, as where its prefactor is large. So was every saddle at which a peroxide's bond is over 1.6 Å long, or shared with a third O, as the hybrids raise those. Its rate adds the waiting time over any of them that lengthens the wait by a quarter or more in some method. An untested one may still be the slowest. A rate is along that one way, and counts no time in any minimum but the start. A hop's end may fall further. A single hop may be undone, so these aren't the activation energies of diffusion. Climbing-image nudged elastic bands (NEBs) ran towards the likeliest neighbouring minima. A saddle was sought at each hump, and any that converged was relaxed down both sides, until saddles, or NEBs with no hump, joined the two ends, or a few rounds had run. The lowest hops found are given, with each sort of end in turn. Rates are from harmonic transition-state theory with quantum modes and no thermal expansion, times Skodje and Truhlar's tunnelling factor for a parabolic barrier. A prefactor is one saddle's rate divided by exp(−barrier/kT), so it includes the zero-point energy, which the barrier leaves out. Every method's rate has r²SCAN's prefactor, in which any other mode within 15 cm⁻¹ of zero counts as 15. The modes are the whole cell's, at the lower cutoff. Structures and charges are r²SCAN's. A way that was still unjoined after a few rounds of NEBs was dropped, unless those put it under every joined hop, in which case more were run. In, Ga and Zn count as bonded to O, F or N within 2.65, 2.35 and 2.5 Å, and to Cl within 0.35 more. Two anions are bonded within 2.1 Å, or 2.3 with Cl. A metal's count of O leaves out an added O₂. Its bond to O is broken or made if it passes that length by 0.15 Å on both sides.", "film's_making": "The film is modelled by 7 cubic, periodic and stoichiometric cells of 156 atoms, with no surface and no hydrogen of their own. A learned potential cooled each from a melt, at 10 K/ps from 1,900 to 700 K, at no pressure. 1 more of this film's cells was dropped for beginning to crystallise. r²SCAN relaxed the cells to zero pressure, though a cube keeps a shear stress of about 1 GPa, and aged them: it put a vacancy (neutral, and +2) or a proton at each O, or a hydride beside each metal atom, relaxed, undid that and relaxed again, and kept any form that was over 0.04 eV lower with no O–O or metal–metal bond. A wider search can still find lower ones. A sputtered or ALD film isn't made so, and its structure may differ.", "known_errors": "At 14 sites of seven such defects in two compositions, r²SCAN's search was repeated with about twice the starts and paths. Two, of F and Cl in an O's place, found lower starts and hadn't ended. Of the others' 14 lowest barriers, eight stayed within 0.05 eV, and six fell, by 3 to 23%, so a lower hop is often missed. Converged again in cells four times as large, in r²SCAN at the lower cutoff, 13 barriers moved by 0.06 eV (root mean square; 4% of their mean), and one of them by about 20%. Another, which moves 26 atoms, didn't converge there. At the same structures, 94 r²SCAN barriers, none of them O₂'s, differed in VASP by 0.05 eV (root mean square; 4% of their mean), and the oxide ion's by 9%. Against the RPA at the same structures, 131 barriers of F, Cl, N₂ and the oxide ion differed by 8% in r²SCAN, 4% in HSE06, 5% in DD-PBE0 and 14% in HISS (root mean squares, over their mean of 1.3 eV). But 31 of a peroxide were on average 5% under the RPA's in r²SCAN, and 28% over it in HSE06, 33% in DD-PBE0 and 55% in HISS. These defects' prefactors weren't tested, and nor was the harmonic approximation.", "lab_check": "We know of no measured barrier or rate that is surely this defect's, so these values are unchecked.", "cell": {"atoms": "In24 Zn48 O84", "side_Å": 12.44, "film's_density_g/cm³": 6.17}, "site": "cell 3, site 80, an O that was chosen at random, apart from its cell's others", "charges": [{"charge": "−2", "start": {"it_is": "an oxide ion", "its_anions": [{"atom": "O", "its_metals_(and_how_many_O_each_has)": "Zn at 1.91 Å (5 O), Zn at 1.94 Å (4 O), Zn at 1.95 Å (5 O)", "Bader_charge_e": -1.29}]}, "other_charges'_lowest_forms,_with_electrons_at_the_conduction_edge": {"0": {"away_Å": 4.7, "over_this_start,_with_that_move_but_no_barrier_eV": {"r²SCAN": 0.28, "HSE06": 0.45, "DD-PBE0": 1.05, "HISS": 1.11, "HSE06, relaxed": 0.5}}, "−1": {"away_Å": 0.0, "over_this_start,_with_that_move_but_no_barrier_eV": {"r²SCAN": 0.27, "HSE06": 0.62, "DD-PBE0": 0.92, "HISS": 1.02, "HSE06, relaxed": 0.6}}}, "search": "22 relaxations at neighbouring places, 15 NEBs and 16 saddles, some of which may be the same", "hops": [{"hop": "the spare oxide ion moves on", "the_spare's_place_moves,_whichever_O_takes_it,_by_Å": 1.51, "saddles_on_the_way": 1, "film's_change": {"furthest_move": "O by 1.51 Å", "move_over_0.5_Å": "2 O, 3 Zn and 1 In", "bonds_broken": "3 Zn–O", "bonds_made": "2 In–O and 3 Zn–O"}, "saddle": {"its_unstable_mode_moves_most": "O", "moving_O's_metals": "Zn at 1.90 Å (5 O), Zn at 1.97 Å (5 O), Zn at 2.41 Å (5 O), Zn at 2.47 Å (5 O)", "atoms_within_3.5_Å_of_the_moving_O_xyz": "O 0.00 0.00 0.00; Zn 1.68 0.30 0.84; Zn -1.30 -1.09 1.00; Zn 0.88 0.63 -2.15; Zn -0.35 -1.71 -1.76; O -2.09 -1.36 -0.85; Zn -0.65 2.55 -0.48; O -0.93 1.53 -2.12; O 2.21 1.45 -1.00; O 1.47 -1.22 -2.32; O 2.03 -1.81 1.32; Zn 1.86 -2.38 -0.49; In -2.71 0.63 -1.35; O -0.65 -0.81 2.94; O 1.75 1.54 2.44; O -2.49 2.28 0.32", "imaginary_wavenumber_cm⁻¹": 123}, "end": {"it_is": "an oxide ion", "its_anions": [{"atom": "O", "its_metals_(and_how_many_O_each_has)": "Zn at 1.89 Å (4 O), Zn at 2.00 Å (5 O), Zn at 2.03 Å (5 O), Zn at 2.10 Å (4 O)", "Bader_charge_e": -1.28}]}, "end_over_the_start_eV": {"r²SCAN": 0.08, "HSE06": 0.06, "DD-PBE0": 0.06, "HISS": 0.02, "HSE06, relaxed": 0.06}, "barrier_eV": {"r²SCAN": 0.38, "HSE06": 0.41, "DD-PBE0": 0.41, "HISS": 0.53, "HSE06, relaxed": 0.41}, "barrier's_range_across_methods": {"eV": 0.15, "percent_of_their_mean": 36}, "zero-point_change_eV": -0.04, "rates": {"100 °C": {"prefactor_THz": 100.0, "log10_of_the_rate_per_second": {"HSE06": 8.4, "DD-PBE0": 8.4, "HISS": 6.8, "HSE06, relaxed": 8.4}, "range_in_decades": 1.6}, "250 °C": {"prefactor_THz": 89.0, "log10_of_the_rate_per_second": {"HSE06": 10.0, "DD-PBE0": 10.0, "HISS": 8.8, "HSE06, relaxed": 10.0}, "range_in_decades": 1.1}, "400 °C": {"prefactor_THz": 85.0, "log10_of_the_rate_per_second": {"HSE06": 10.8, "DD-PBE0": 10.8, "HISS": 10.0, "HSE06, relaxed": 10.8}, "range_in_decades": 0.9}}, "notes": ["At the saddle, in r²SCAN, the highest filled level lies over the conduction edge or within 0.3 eV of it, so in a larger cell the band may take its electrons.", "At the end, in r²SCAN, the highest filled level lies over the conduction edge or within 0.3 eV of it, so in a larger cell the band may take its electrons."]}, {"hop": "the spare oxide ion moves on", "the_spare's_place_moves,_whichever_O_takes_it,_by_Å": 3.34, "saddles_on_the_way": 2, "film's_change": {"furthest_move": "O by 3.34 Å", "move_over_0.5_Å": "1 O and 4 Zn", "bonds_broken": "1 In–O and 5 Zn–O", "bonds_made": "4 In–O and 4 Zn–O"}, "saddle": {"its_unstable_mode_moves_most": "O", "moving_O's_metals": "Zn at 1.90 Å (4 O), Zn at 1.95 Å (4 O), Zn at 2.03 Å (4 O), Zn at 2.49 Å (5 O)", "atoms_within_3.5_Å_of_the_moving_O_xyz": "O 0.00 0.00 0.00; Zn -1.89 -0.15 0.09; Zn 0.69 -1.02 1.52; Zn 1.60 1.25 0.08; Zn -0.15 0.85 -2.34; O 2.51 -0.34 0.67; O 0.75 2.23 -1.33; O -2.06 0.56 -1.81; O -0.18 -2.77 1.04; Zn 2.41 -1.48 -0.90; O -1.66 -0.89 2.57; O -2.56 -2.08 -0.10; O 1.05 -0.17 3.32", "imaginary_wavenumber_cm⁻¹": 63}, "end": {"it_is": "an oxide ion", "its_anions": [{"atom": "O", "its_metals_(and_how_many_O_each_has)": "Zn at 1.97 Å (5 O), Zn at 2.00 Å (4 O), Zn at 2.01 Å (4 O), In at 2.46 Å (6 O)", "Bader_charge_e": -1.29}]}, "end_over_the_start_eV": {"r²SCAN": 0.52, "HSE06": 0.52, "DD-PBE0": 0.52, "HISS": 0.56, "HSE06, relaxed": 0.52}, "barrier_eV": {"r²SCAN": 0.78, "HSE06": 0.76, "DD-PBE0": 0.77, "HISS": 0.76, "HSE06, relaxed": 0.77}, "barrier's_range_across_methods": {"eV": 0.03, "percent_of_their_mean": 4}, "zero-point_change_eV": 0.01, "rates": {"100 °C": {"prefactor_THz": 3.3, "log10_of_the_rate_per_second": {"HSE06": 2.2, "DD-PBE0": 2.2, "HISS": 2.3, "HSE06, relaxed": 2.2}, "range_in_decades": 0.1}, "250 °C": {"prefactor_THz": 3.6, "log10_of_the_rate_per_second": {"HSE06": 5.2, "DD-PBE0": 5.2, "HISS": 5.3, "HSE06, relaxed": 5.2}, "range_in_decades": 0.1}, "400 °C": {"prefactor_THz": 3.8, "log10_of_the_rate_per_second": {"HSE06": 6.9, "DD-PBE0": 6.8, "HISS": 6.9, "HSE06, relaxed": 6.8}, "range_in_decades": 0.1}}, "notes": ["At the saddle, in r²SCAN, the highest filled level lies over the conduction edge or within 0.3 eV of it, so in a larger cell the band may take its electrons.", "At the end, in r²SCAN, the highest filled level lies over the conduction edge or within 0.3 eV of it, so in a larger cell the band may take its electrons."]}], "barriers_of_the_other_hops_that_were_found,_in_r²SCAN_at_the_lower_cutoff_eV": [0.85, 0.86, 1.12], "notes": ["r²SCAN's search also met a minimum 0.22 eV under the start, with the defect 5.1 Å away and 6 of the atoms moved by over 0.5 Å.", "In r²SCAN, another charge's lowest form lies under the top of every hop that was found, so it may sooner change its charge. Doing so in place may take more.", "At the start, in r²SCAN, the highest filled level lies over the conduction edge or within 0.3 eV of it, so in a larger cell the band may take its electrons."]}, {"charge": "0", "start": {"it_is": "a peroxide ion", "bonds": ["O–O at 1.494 Å"], "its_anions": [{"atom": "O", "its_metals_(and_how_many_O_each_has)": "Zn at 2.04 Å (5 O), Zn at 2.05 Å (5 O), Zn at 2.11 Å (4 O)", "Bader_charge_e": -0.71}, {"atom": "O", "its_metals_(and_how_many_O_each_has)": "Zn at 2.01 Å (6 O), Zn at 2.02 Å (4 O)", "Bader_charge_e": -0.7}]}, "other_charges'_lowest_forms,_with_electrons_at_the_conduction_edge": {"−1": {"away_Å": 4.6, "over_this_start,_with_that_move_but_no_barrier_eV": {"r²SCAN": -0.01, "HSE06": 0.17, "DD-PBE0": -0.13, "HISS": -0.09, "HSE06, relaxed": 0.1}}, "−2": {"away_Å": 4.7, "over_this_start,_with_that_move_but_no_barrier_eV": {"r²SCAN": -0.28, "HSE06": -0.45, "DD-PBE0": -1.05, "HISS": -1.11, "HSE06, relaxed": -0.5}}}, "search": "36 relaxations at neighbouring places, 18 NEBs and 24 saddles, some of which may be the same", "hops": [{"hop": "the O–O bond passes to another pair of O", "saddles_on_the_way": 1, "film's_change": {"furthest_move": "O by 1.62 Å", "move_over_0.5_Å": "2 O and 1 Zn", "bonds_broken": "3 Zn–O", "bonds_made": "2 Zn–O"}, "saddle": {"its_unstable_mode_moves_most": "O", "bonds": ["O–O at 1.918 Å", "O–O at 2.055 Å"], "its_anions": [{"atom": "O", "its_metals_(and_how_many_O_each_has)": "Zn at 1.92 Å (5 O), In at 2.10 Å (5 O), In at 2.15 Å (5 O)", "Bader_charge_e": -1.02}, {"atom": "O", "its_metals_(and_how_many_O_each_has)": "Zn at 1.94 Å (5 O), Zn at 2.04 Å (5 O), Zn at 2.49 Å (5 O)", "Bader_charge_e": -0.68}, {"atom": "O", "its_metals_(and_how_many_O_each_has)": "Zn at 2.00 Å (4 O), Zn at 2.02 Å (6 O), Zn at 2.05 Å (4 O), Zn at 2.50 Å (5 O)", "Bader_charge_e": -1.07}], "moving_O's_metals": "Zn at 1.94 Å (5 O), Zn at 2.04 Å (5 O), Zn at 2.49 Å (5 O)", "atoms_within_3.5_Å_of_the_moving_O_xyz": "O 0.00 0.00 0.00; O -1.40 0.60 -1.17; Zn 0.48 1.79 0.57; Zn 0.72 -1.72 -0.82; O 1.71 -0.32 1.10; Zn -2.46 -0.32 0.13; Zn 0.54 -1.48 2.31; O 1.37 -0.31 -2.48; In -0.75 -0.27 -2.96; O 0.47 -2.92 0.94; O -0.84 -2.21 -2.07; O 1.60 2.64 -0.71; O 0.32 1.92 2.51; Zn 2.14 1.43 -2.09; O -1.10 3.11 0.38; O -2.76 0.74 1.74; O -2.62 -2.10 0.74", "imaginary_wavenumber_cm⁻¹": 314}, "end": {"it_is": "a peroxide ion", "bonds": ["O–O at 1.519 Å"], "its_anions": [{"atom": "O", "its_metals_(and_how_many_O_each_has)": "Zn at 2.06 Å (5 O), In at 2.12 Å (5 O), In at 2.38 Å (6 O)", "Bader_charge_e": -0.73}, {"atom": "O", "its_metals_(and_how_many_O_each_has)": "Zn at 1.95 Å (4 O), Zn at 2.13 Å (5 O), Zn at 2.26 Å (6 O)", "Bader_charge_e": -0.71}]}, "end_over_the_start_eV": {"r²SCAN": 0.68, "HSE06": 0.72, "DD-PBE0": 0.73, "HISS": 0.78, "HSE06, relaxed": 0.72}, "barrier_eV": {"r²SCAN": 1.27, "HSE06": 1.74, "DD-PBE0": 1.76, "HISS": 2.14, "HSE06, relaxed": 1.73}, "barrier's_range_across_methods": {"eV": 0.87, "percent_of_their_mean": 50}, "zero-point_change_eV": -0.08, "rates": {"100 °C": {"prefactor_THz": 450.0, "log10_of_the_rate_per_second": {"r²SCAN": -2.6, "HSE06": -8.9, "DD-PBE0": -9.1, "HISS": -14.3, "HSE06, relaxed": -8.7}, "range_in_decades": 11.7}, "250 °C": {"prefactor_THz": 330.0, "log10_of_the_rate_per_second": {"r²SCAN": 2.2, "HSE06": -2.3, "DD-PBE0": -2.4, "HISS": -6.1, "HSE06, relaxed": -2.2}, "range_in_decades": 8.3}, "400 °C": {"prefactor_THz": 290.0, "log10_of_the_rate_per_second": {"r²SCAN": 4.9, "HSE06": 1.4, "DD-PBE0": 1.3, "HISS": -1.6, "HSE06, relaxed": 1.5}, "range_in_decades": 6.5}}}], "barriers_of_the_other_hops_that_were_found,_in_r²SCAN_at_the_lower_cutoff_eV": [1.52, 1.55, 1.61, 2.15], "notes": ["In r²SCAN, HSE06, DD-PBE0, HISS and relaxed HSE06, another charge's lowest form lies under the top of every hop that was found, so it may sooner change its charge in a film that has free electrons. Doing so in place may take more."]}], "note_on_the_runs": "A run of rough relaxations has up to four, with the time of all and the steps of the longest.", "run_times": ["rough r²SCAN relaxations of a search, in our DFT code, 15 runs (157 atoms): 244 to 847 s each on 4 vCPUs (AMD EPYC, Intel Xeon).", "rough r²SCAN bands, with their saddles and descents, in our DFT code, 33 runs (157 atoms): 396 to 4,682 s each on 4 vCPUs (AMD EPYC, AMD EPYC 9755, Intel Xeon).", "r²SCAN saddle search and single point, in our DFT code, 3 runs (157 atoms): 248 to 378 s each on 8 vCPUs (AMD EPYC 9755, Intel Xeon).", "single points in HSE06, DD-PBE0, HISS, with the search for lower states, in our DFT code, 6 runs (157 atoms): 35 to 39 s each on one H100.", "HSE06 saddle search and single point, in our DFT code, 3 runs (157 atoms): 24 to 27 s each on one H100.", "r²SCAN relaxation and single point, in our DFT code, 3 runs (157 atoms): 181 to 232 s each on 8 vCPUs (AMD EPYC 9755).", "HSE06 relaxation and single point, in our DFT code, 3 runs (157 atoms): 19 to 20 s each on one H100.", "the whole cell's rough r²SCAN force constants, by finite differences, in our DFT code, 5 runs (157 atoms): 16,749 to 33,631 s each on 4 vCPUs (AMD EPYC 9755, Intel Xeon)."]}